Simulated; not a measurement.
{"series": "Diffusion of As along interfaces of Rh (fcc)", "what_changes": "the liner or cap", "about": "These values are gathered from the members' own records, and the series may have further members that aren't given here. A pair of members is compared in the methods that have both. The methods disagree on it if two put it in opposite orders, each by more than any stated margin, and it's otherwise too close to tell if one is within that margin. Signs are counted likewise. A percentage is null where the mean size is within the margin. Agreement between methods doesn't show that they're right.", "quantities": [{"quantity": "activation energy in the easiest direction, in eV", "methods_and_checks": ["r²SCAN forms and saddles in the DFT code, from a learned potential's search, with the other methods as single points on those structures, scaled to their own lattices. They're at 0 K, with one defect in a small periodic cell. Each activation energy counts from the lowest state in its own cell, so an interface that binds the mover can have a higher one than the crystal and still carry more. H, B, C, N and O were made to travel only as interstitials. Guests weren't tried inside the liner or cap. This sort missed its lab check, of activation energies along wires' interfaces. Differences between liners or caps were off by 0.39 eV, or 128% of their measured size. Real liners and caps are often amorphous, and ours are crystals."], "members": [{"member": "coincidence interface of Rh(111) with O-terminated α-quartz SiO2(0001)", "r²SCAN": 2.2, "PBEsol": 2.46, "RPBE": 1.95}, {"member": "coincidence interface of Rh(111) with Ti-terminated TiN(111)", "r²SCAN": 2.71, "PBEsol": 3.09, "RPBE": 2.52}, {"member": "coincidence interface of Rh(111) with β-Si3N4(0001)", "r²SCAN": 3.06, "PBEsol": 3.26, "RPBE": 2.82}], "agreement": {"margin": 0.05, "all methods": {"on_each_member's_sign": {"agree": 3, "disagree": 0}, "on_each_pair's_order": {"agree": 3, "disagree": 0}}, "PBEsol against r²SCAN": {"on_each_member's_sign": {"agree": 3, "disagree": 0}, "on_each_pair's_order": {"agree": 3, "disagree": 0}, "mean_difference": 0.28, "mean_absolute_difference_as_percent_of_the_mean_size": 10.5, "mean_absolute_difference_in_changes_between_members_as_percent_of_their_mean_size": 20.9}, "RPBE against r²SCAN": {"on_each_member's_sign": {"agree": 3, "disagree": 0}, "on_each_pair's_order": {"agree": 3, "disagree": 0}, "mean_difference": -0.227, "mean_absolute_difference_as_percent_of_the_mean_size": 8.5, "mean_absolute_difference_in_changes_between_members_as_percent_of_their_mean_size": 7.0}}}, {"quantity": "segregation energy of the lowest state, in eV (negative where it's bound)", "methods_and_checks": ["r²SCAN forms and saddles in the DFT code, from a learned potential's search, with the other methods as single points on those structures, scaled to their own lattices. They're at 0 K, with one defect in a small periodic cell. Each activation energy counts from the lowest state in its own cell, so an interface that binds the mover can have a higher one than the crystal and still carry more. H, B, C, N and O were made to travel only as interstitials. Guests weren't tried inside the liner or cap. This sort missed its lab check, of activation energies along wires' interfaces. Differences between liners or caps were off by 0.39 eV, or 128% of their measured size. Real liners and caps are often amorphous, and ours are crystals."], "members": [{"member": "coincidence interface of Rh(111) with O-terminated α-quartz SiO2(0001)", "r²SCAN": -1.27, "PBEsol": -1.29, "RPBE": -1.32}, {"member": "coincidence interface of Rh(111) with Ti-terminated TiN(111)", "r²SCAN": -0.21, "PBEsol": -0.2, "RPBE": -0.21}, {"member": "coincidence interface of Rh(111) with β-Si3N4(0001)", "r²SCAN": -1.44, "PBEsol": -1.41, "RPBE": -1.33}], "agreement": {"margin": 0.05, "all methods": {"on_each_member's_sign": {"agree": 3, "disagree": 0}, "on_each_pair's_order": {"agree": 2, "disagree": 0, "too_close_to_tell": 1}}, "PBEsol against r²SCAN": {"on_each_member's_sign": {"agree": 3, "disagree": 0}, "on_each_pair's_order": {"agree": 3, "disagree": 0}, "mean_difference": 0.00667, "mean_absolute_difference_as_percent_of_the_mean_size": 2.1, "mean_absolute_difference_in_changes_between_members_as_percent_of_their_mean_size": 4.1}, "RPBE against r²SCAN": {"on_each_member's_sign": {"agree": 3, "disagree": 0}, "on_each_pair's_order": {"agree": 2, "disagree": 0, "too_close_to_tell": 1}, "mean_difference": 0.02, "mean_absolute_difference_as_percent_of_the_mean_size": 5.5, "mean_absolute_difference_in_changes_between_members_as_percent_of_their_mean_size": 13.0}}}, {"quantity": "activation energy in the easiest direction less the perfect crystal's, in eV", "methods_and_checks": ["r²SCAN forms and saddles in the DFT code, from a learned potential's search, with the other methods as single points on those structures, scaled to their own lattices. They're at 0 K, with one defect in a small periodic cell. Each activation energy counts from the lowest state in its own cell, so an interface that binds the mover can have a higher one than the crystal and still carry more. H, B, C, N and O were made to travel only as interstitials. Guests weren't tried inside the liner or cap. This sort missed its lab check, of activation energies along wires' interfaces. Differences between liners or caps were off by 0.39 eV, or 128% of their measured size. Real liners and caps are often amorphous, and ours are crystals."], "members": [{"member": "coincidence interface of Rh(111) with O-terminated α-quartz SiO2(0001)", "r²SCAN": -0.54, "PBEsol": -0.67, "RPBE": -0.6}, {"member": "coincidence interface of Rh(111) with Ti-terminated TiN(111)", "r²SCAN": -0.03, "PBEsol": -0.04, "RPBE": -0.03}, {"member": "coincidence interface of Rh(111) with β-Si3N4(0001)", "r²SCAN": 0.32, "PBEsol": 0.14, "RPBE": 0.27}], "agreement": {"margin": 0.05, "all methods": {"on_each_member's_sign": {"agree": 2, "disagree": 0, "too_close_to_tell": 1}, "on_each_pair's_order": {"agree": 3, "disagree": 0}}, "PBEsol against r²SCAN": {"on_each_member's_sign": {"agree": 2, "disagree": 0, "too_close_to_tell": 1}, "on_each_pair's_order": {"agree": 3, "disagree": 0}, "mean_difference": -0.107, "mean_absolute_difference_as_percent_of_the_mean_size": 36.0, "mean_absolute_difference_in_changes_between_members_as_percent_of_their_mean_size": 19.8}, "RPBE against r²SCAN": {"on_each_member's_sign": {"agree": 2, "disagree": 0, "too_close_to_tell": 1}, "on_each_pair's_order": {"agree": 3, "disagree": 0}, "mean_difference": -0.0367, "mean_absolute_difference_as_percent_of_the_mean_size": 12.4, "mean_absolute_difference_in_changes_between_members_as_percent_of_their_mean_size": 7.0}}}, {"quantity": "activation energy of that mover's dilute flux in the easiest direction less the perfect crystal's, in eV (with the segregation energy counted)", "methods_and_checks": ["r²SCAN forms and saddles in the DFT code, from a learned potential's search, with the other methods as single points on those structures, scaled to their own lattices. They're at 0 K, with one defect in a small periodic cell. Each activation energy counts from the lowest state in its own cell, so an interface that binds the mover can have a higher one than the crystal and still carry more. H, B, C, N and O were made to travel only as interstitials. Guests weren't tried inside the liner or cap. This sort missed its lab check, of activation energies along wires' interfaces. Differences between liners or caps were off by 0.39 eV, or 128% of their measured size. Real liners and caps are often amorphous, and ours are crystals."], "members": [{"member": "coincidence interface of Rh(111) with O-terminated α-quartz SiO2(0001)", "r²SCAN": -1.81, "PBEsol": -1.96, "RPBE": -1.92}, {"member": "coincidence interface of Rh(111) with Ti-terminated TiN(111)", "r²SCAN": -0.23, "PBEsol": -0.24, "RPBE": -0.24}, {"member": "coincidence interface of Rh(111) with β-Si3N4(0001)", "r²SCAN": -1.12, "PBEsol": -1.27, "RPBE": -1.05}], "agreement": {"margin": 0.05, "all methods": {"on_each_member's_sign": {"agree": 3, "disagree": 0}, "on_each_pair's_order": {"agree": 3, "disagree": 0}}, "PBEsol against r²SCAN": {"on_each_member's_sign": {"agree": 3, "disagree": 0}, "on_each_pair's_order": {"agree": 3, "disagree": 0}, "mean_difference": -0.103, "mean_absolute_difference_as_percent_of_the_mean_size": 9.8, "mean_absolute_difference_in_changes_between_members_as_percent_of_their_mean_size": 8.9}, "RPBE against r²SCAN": {"on_each_member's_sign": {"agree": 3, "disagree": 0}, "on_each_pair's_order": {"agree": 3, "disagree": 0}, "mean_difference": -0.0167, "mean_absolute_difference_as_percent_of_the_mean_size": 6.0, "mean_absolute_difference_in_changes_between_members_as_percent_of_their_mean_size": 11.4}}}]}